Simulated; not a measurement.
{"material": "P4/mbm Nb₃Si₂(110) on P2₁ Te₂O₅(001)", "family": "metals on semiconductors and insulators", "design": {"substrate": "Te2O5", "film": "Nb3Si2", "fit": 1}, "method": "One abrupt interface between two stoichiometric slabs in vacuum, at 0 K, with the film strained to the substrate. Indices are on the axes of each space group's standard setting. Each crystal was relaxed beforehand in r²SCAN+rVV10 in VASP. The learned potential PET-MAD ranked its faces and endings, and with D3 chose the arrangement, and but for magnetic metals and some other magnets set the film's thinning and inner displacements and each slab's far face, which DFT holds as they are. r²SCAN+rVV10 in our DFT code (PAW, 480 eV, dipole correction) relaxed up to 6 Å on each side of the interface, and the same atoms of each slab alone, for up to three pairs of endings. The values are those of the pair with the highest work of separation less the cost of its two cuts, which is the potential's less what the bare slabs gain in DFT. Band edges are those of the unstrained bulk crystals in HSE06, plus any spin–orbit shift from r²SCAN in VASP, lined up by the atoms' potentials in each slab's middle, and followed to the interface along any field there.", "check_against_measurements": {"summary": "The barriers were compared with published measurements on 249 pairs, whatever face was measured and with a pair's two barriers related by its measured gap, and were 0.45 eV off for electrons and 0.53 for holes (root mean square), with the largest misses on wide gaps. Their differences between two substrates under one metal beat predicting none, though for electrons only narrowly without the gaps of over 5 eV, but those between two metals on one substrate didn't: they were 0.44 eV off against 0.38, though 70% of those measured at 0.2 eV or more had the right sign. The works were compared with those of 62 pairs, mostly from liquid drops on ceramics or glass and then raised by 28% (the median by which the solid metals' calculated surface energies exceed their liquids' measured surface tensions), and were 0.76 J/m² too high on average, most of all on nitrides, SiC and diamond, and their differences were worse than predicting none (1.04 against 0.54 J/m²). The dipole is unchecked. Where two metals' barriers were calculated to differ by 0.65 eV or more, the measured difference was typically a third of that, so a ranking of metals is the calculation's, and may not hold in real contacts. The 25 electron barriers that were calculated at 0.6 eV or less, with 1.5 eV or more for holes, were 0.5 eV too low on average. About a fifth of the library was added after this comparison: most of its magnets, ordered alloys and semimetals, every crystal of over 24 atoms, and those with Pr, Nd or a noble gas. Eleven electron barriers with those metals, seven of them Cr's, were then 0.77 eV off, or 0.43 without Cr on BN, which was 2.2 eV too low. Three more were stopped unfinished.", "properties": {"electron barrier": {"bar": "missed, with an error in a change of substrate of 0.63 eV, against a bar of 0.40 and 1.31 for predicting no change", "least_change_taken_as_resolved": "0.65 eV"}, "hole barrier": {"bar": "missed, with an error in a change of substrate of 0.80 eV, against a bar of 0.40 and 1.71 for predicting no change", "least_change_taken_as_resolved": "0.8 eV"}}, "failed": {"a barrier's change between two metals on one substrate": "an error of 0.44 eV, against a bar of 0.40 and 0.38 for predicting no change", "work of separation": "an error in a change of 1.04 J/m², against a bar of 0.45 and 0.54 for predicting no change"}}, "known_limit": "Against measurements of liquid metals on crystals with a gap, this method's works of separation did worse than predicting no change. They are those of ideal, clean faces, and can be many times the measured ones, above all on diamond, SiC and nitrides.", "warnings": ["Nothing tests how far the two crystals would react in time, or whether this interface could be grown. Other faces, endings or oxygen contents can give very different values."], "caution": "Some of these results are doubtful; see the notes after them.", "substrate": {"formula": "Te2O5", "space_group": "P2_1", "lattice_lengths_A": [5.371, 4.681, 7.903], "face": "(001)", "cells_in_the_ending": 1, "outer_planes_before_relaxing": "O, Te at 0.8 Å, O₂ at 2.1 Å, O₂ at 3.0 Å (the cut goes through a plane of O₂, and leaves it partly filled, with O)", "on_the_relaxed_bare_face": "each element's outermost atom lies at a depth of 0.0 Å for O and 0.8 Å for Te", "hse06_gap_eV": 3.33, "r2scan_rvv10_gap_without_spin_orbit_coupling_eV": 2.56, "spin_orbit_coupling_included": true, "bare_ionisation_energy_eV": 8.28, "bare_electron_affinity_eV": 4.94}, "film": {"formula": "Nb3Si2", "space_group": "P4/mbm", "lattice_lengths_A": [6.72, 6.72, 3.497], "face": "(110)", "cells_in_the_ending": 1, "outer_planes_before_relaxing": "Si, Nb at 0.4 Å, Nb₂ at 1.2 Å, Nb at 1.9 Å", "on_the_relaxed_bare_face": "each element's outermost atom lies at a depth of 0.0 Å for Si and 0.9 Å for Nb", "note": "The lattice lengths are the unstrained crystal's, and the bare levels the strained film's.", "bare_work_function_eV": 4.55}, "fit": "3 cells of Nb₃Si₂(110) on 4 of Te₂O₅(001), with [1-10] along [010], in 100.6 Å² and 258 atoms; the film is strained by +2.4% and −1.5% in the plane and −0.1% along its normal", "values": {"electron_barrier_eV": 0.97, "hole_barrier_eV": 2.37, "work_of_separation_J_per_m2": 3.0, "shortest_distance_across_A": 1.63, "interface_dipole_eV": -1.36}, "standard_errors": {}, "definitions": {"electron_barrier_eV": "The substrate's conduction edge less the Fermi level.", "hole_barrier_eV": "The Fermi level less the substrate's valence edge.", "work_of_separation_J_per_m2": "The energy to part the interface into two relaxed slabs, with the film still strained.", "shortest_distance_across_A": "The shortest distance between an atom of the substrate and one of the film.", "interface_dipole_eV": "How far joining raises the film's levels against the substrate's, from where a common vacuum level puts them."}, "search": ["the learned potential PET-MAD, with D3's dispersion, relaxed 64 placings of 3 pairs of endings, and has a work of separation of 3.19 J/m² for this one", "Te₂O₅ ends, before relaxing and in one cell of its face, in O, Te at 0.8 Å, O₂ at 2.1 Å, O₂ at 3.0 Å (the cut goes through a plane of O₂, and leaves it partly filled, with O)", "Nb₃Si₂ ends, before relaxing and in one cell of its face, in Si, Nb at 0.4 Å, Nb₂ at 1.2 Å, Nb at 1.9 Å"], "other_endings": ["in the same DFT with Nb₃Si₂ ending in Nb₂Si₂, Si at 1.2 Å, Nb at 1.6 Å, Nb₂ at 2.4 Å, which ranks 1.45 J/m² behind: electron barrier 0.61 eV, hole barrier 2.72 eV, dipole −1.05 eV and work of separation 1.55 J/m², with a bare work function of 4.50 eV for Nb₃Si₂ and Si–O nearest across (its joined cell's furthest atom, of O, moved 3.29 Å; less sure, for a rearranged joined cell and the start of a reaction or of mixing)"], "bonding": "shortest distance across 1.63 Å (Si–O, the film's atom first); contacts within 1.17 times their covalent radii and 0.7 Å of both atoms' shortest: Si–O 4.0 per nm² at 1.63–1.70 Å, Nb–O 9.9 per nm² at 1.97–2.36 Å, Nb–Te 4.0 per nm² at 2.71–2.97 Å, Si–Te 1.0 per nm² at 2.88 Å", "structure": {"cell_A": [[9.362, 0.0, 0.0], [0.0, 10.741, 0.0], [0.0, 0.0, 50.4]], "symbols": "O Te O O O O Te Te O O O O Te O O Te O O O O Te Te O O O O Te O O Te O O O O Te Te O O O O Te O O Te O O O O Te Te O O O O Te O O Te O O O O Te Te O O O O Te O O Te O O O O Te Te O O O O Te O O Te O O O O Te Te O O O O Te O O Te O O O O Te Te O O O O Te O O Te O O O O Te Te O O O O Te O O Te O O O O Te Te O O O O Te O O Te O O O O Te Te O O O O Te O O Te O O O O Te Te O O O O Te O Nb Nb Si Si Si Nb Nb Nb Nb Si Nb Nb Si Si Si Nb Nb Nb Nb Si Nb Nb Si Si Si Nb Nb Nb Nb Si Nb Nb Si Si Si Nb Nb Nb Nb Si Nb Nb Si Si Si Nb Nb Nb Nb Si Nb Nb Si Si Si Nb Nb Nb Nb Si Nb Nb Si Si Si Nb Nb Nb Nb Si Nb Nb Si Si Si Nb Nb Nb Nb Si Nb Nb Si Si Si Nb Nb Nb Nb Si", "substrate_atoms": 168, "positions_from_the_learned_potential_A": [[1.76, 0.84, 6.87], [0.27, 1.3, 7.76], [0.95, 2.68, 8.98], [0.42, 5.3, 9.14], [3.0, 1.24, 9.96], [3.07, 3.91, 9.99], [1.83, 2.62, 10.67], [4.15, 5.28, 10.82], [0.73, 3.98, 11.49], [0.68, 1.3, 11.51], [2.79, 2.54, 12.33], [3.33, 5.24, 12.51], [2.35, 1.25, 13.69], [3.99, 1.57, 14.53], [1.65, 2.97, 14.62], [0.01, 3.29, 15.46], [0.98, 4.67, 16.64], [0.44, 2.01, 16.82], [3.06, 3.3, 17.62], [3.05, 0.62, 17.66], [1.84, 4.66, 18.29], [4.18, 1.94, 18.48], [0.71, 0.62, 19.12], [0.72, 3.31, 19.15], [2.78, 4.59, 19.95], [3.33, 1.94, 20.14], [2.35, 3.32, 21.32], [3.99, 3.63, 22.15], [1.65, 5.04, 22.25], [0.01, 5.35, 23.09], [0.93, 1.29, 24.48], [0.43, 4.11, 24.53], [3.0, 5.39, 25.24], [2.97, 2.78, 25.24], [1.87, 1.3, 26.13], [4.1, 4.02, 26.09], [0.64, 2.75, 26.89], [0.46, 10.67, 26.98], [1.37, 1.22, 29.51], [3.14, 3.99, 27.83], [2.11, 8.98, 29.36], [4.2, 0.69, 29.97], [1.76, 6.21, 6.87], [0.27, 6.67, 7.76], [0.95, 8.05, 8.98], [0.42, 10.67, 9.14], [3.0, 6.61, 9.96], [3.07, 9.28, 9.99], [1.83, 7.99, 10.67], [4.15, 10.65, 10.82], [0.73, 9.35, 11.49], [0.68, 6.67, 11.51], [2.79, 7.91, 12.33], [3.33, 10.61, 12.51], [2.35, 6.62, 13.69], [3.99, 6.94, 14.53], [1.65, 8.34, 14.62], [0.01, 8.66, 15.46], [0.98, 10.04, 16.64], [0.44, 7.38, 16.82], [3.06, 8.67, 17.62], [3.05, 5.99, 17.66], [1.84, 10.03, 18.29], [4.18, 7.31, 18.48], [0.71, 5.99, 19.12], [0.72, 8.68, 19.15], [2.78, 9.96, 19.95], [3.33, 7.31, 20.14], [2.35, 8.69, 21.32], [3.99, 9.0, 22.15], [1.65, 10.41, 22.25], [0.01, 10.72, 23.09], [0.89, 6.78, 24.27], [0.42, 9.41, 24.44], [3.18, 10.7, 25.08], [3.05, 8.02, 25.1], [1.83, 6.79, 25.86], [4.13, 9.33, 25.98], [0.69, 8.05, 26.76], [0.75, 5.39, 26.83], [2.71, 6.68, 27.61], [3.28, 9.56, 27.61], [1.81, 5.23, 28.62], [3.18, 5.66, 30.29], [6.44, 0.84, 6.87], [4.95, 1.3, 7.76], [5.63, 2.68, 8.98], [5.1, 5.3, 9.14], [7.68, 1.24, 9.96], [7.75, 3.91, 9.99], [6.51, 2.62, 10.67], [8.83, 5.28, 10.82], [5.41, 3.98, 11.49], [5.36, 1.3, 11.51], [7.48, 2.54, 12.33], [8.01, 5.24, 12.51], [7.03, 1.25, 13.69], [8.67, 1.57, 14.53], [6.33, 2.97, 14.62], [4.69, 3.29, 15.46], [5.67, 4.67, 16.64], [5.12, 2.01, 16.82], [7.75, 3.3, 17.62], [7.73, 0.62, 17.66], [6.52, 4.66, 18.29], [8.86, 1.94, 18.48], [5.39, 0.62, 19.12], [5.4, 3.31, 19.15], [7.46, 4.59, 19.95], [8.01, 1.94, 20.14], [7.03, 3.32, 21.32], [8.67, 3.63, 22.15], [6.33, 5.04, 22.25], [4.69, 5.35, 23.09], [5.58, 1.42, 24.27], [5.15, 4.09, 24.48], [7.72, 5.38, 25.28], [7.69, 2.69, 25.23], [6.47, 1.42, 25.9], [8.76, 3.98, 26.17], [5.26, 2.64, 26.81], [5.41, 10.69, 26.81], [7.23, 1.28, 27.72], [7.89, 4.04, 27.8], [6.57, 10.39, 28.52], [8.2, 0.27, 29.7], [6.44, 6.21, 6.87], [4.95, 6.67, 7.76], [5.63, 8.05, 8.98], [5.1, 10.67, 9.14], [7.68, 6.61, 9.96], [7.75, 9.28, 9.99], [6.51, 7.99, 10.67], [8.83, 10.65, 10.82], [5.41, 9.35, 11.49], [5.36, 6.67, 11.51], [7.48, 7.91, 12.33], [8.01, 10.61, 12.51], [7.03, 6.62, 13.69], [8.67, 6.94, 14.53], [6.33, 8.34, 14.62], [4.69, 8.66, 15.46], [5.67, 10.04, 16.64], [5.12, 7.38, 16.82], [7.75, 8.67, 17.62], [7.73, 5.99, 17.66], [6.52, 10.03, 18.29], [8.86, 7.31, 18.48], [5.39, 5.99, 19.12], [5.4, 8.68, 19.15], [7.46, 9.96, 19.95], [8.01, 7.31, 20.14], [7.03, 8.69, 21.32], [8.67, 9.0, 22.15], [6.33, 10.41, 22.25], [4.69, 10.72, 23.09], [5.6, 6.74, 24.34], [5.26, 9.43, 24.43], [7.62, 10.72, 25.28], [7.69, 8.03, 25.31], [6.47, 6.68, 26.01], [8.8, 9.38, 26.08], [5.31, 8.05, 26.8], [5.28, 5.36, 26.86], [7.46, 6.7, 27.66], [7.8, 9.18, 27.78], [7.1, 5.63, 29.32], [8.97, 2.84, 30.55], [6.78, 5.78, 43.13], [3.43, 5.78, 43.13], [8.6, 3.99, 43.53], [1.61, 3.99, 43.52], [5.1, 3.99, 42.32], [0.42, 5.78, 41.83], [2.77, 3.99, 41.05], [7.44, 3.99, 41.05], [5.1, 5.78, 40.28], [0.42, 3.99, 39.9], [2.03, 5.78, 38.69], [8.18, 5.78, 38.69], [3.92, 3.97, 38.69], [6.29, 4.01, 38.69], [0.42, 3.99, 37.49], [5.1, 5.78, 37.06], [7.44, 3.99, 36.32], [2.77, 3.99, 36.32], [0.42, 5.79, 35.61], [5.12, 3.99, 35.18], [6.71, 5.8, 33.98], [3.52, 5.78, 34.02], [8.57, 3.99, 33.96], [1.62, 3.99, 33.97], [5.17, 4.0, 32.79], [0.41, 5.81, 32.54], [2.83, 3.99, 31.63], [7.54, 3.92, 31.52], [5.12, 5.76, 31.04], [1.21, 2.8, 30.06], [6.78, 9.36, 43.13], [3.43, 9.36, 43.13], [8.6, 7.57, 43.53], [1.61, 7.57, 43.52], [5.1, 7.57, 42.32], [0.42, 9.36, 41.83], [2.77, 7.57, 41.05], [7.44, 7.57, 41.05], [5.1, 9.36, 40.28], [0.42, 7.57, 39.9], [2.03, 9.36, 38.69], [8.18, 9.36, 38.69], [3.92, 7.55, 38.69], [6.29, 7.59, 38.69], [0.42, 7.57, 37.49], [5.1, 9.36, 37.06], [7.44, 7.57, 36.32], [2.77, 7.57, 36.32], [0.42, 9.36, 35.6], [5.1, 7.58, 35.14], [6.69, 9.37, 33.96], [3.5, 9.36, 33.95], [8.58, 7.6, 33.93], [1.62, 7.58, 33.96], [5.09, 7.64, 32.68], [0.47, 9.36, 32.33], [2.73, 7.35, 31.57], [7.42, 7.58, 31.51], [5.06, 9.64, 30.93], [0.31, 7.3, 30.43], [6.78, 2.2, 43.13], [3.43, 2.2, 43.13], [8.6, 0.41, 43.53], [1.61, 0.41, 43.52], [5.1, 0.41, 42.32], [0.42, 2.2, 41.83], [2.77, 0.41, 41.05], [7.44, 0.41, 41.05], [5.1, 2.2, 40.28], [0.42, 0.41, 39.9], [2.03, 2.2, 38.69], [8.18, 2.2, 38.69], [3.92, 0.39, 38.69], [6.29, 0.43, 38.69], [0.42, 0.41, 37.49], [5.1, 2.2, 37.06], [7.44, 0.41, 36.32], [2.77, 0.41, 36.32], [0.42, 2.19, 35.61], [5.1, 0.4, 35.2], [6.7, 2.19, 34.0], [3.5, 2.21, 34.02], [8.6, 0.38, 33.95], [1.63, 0.4, 33.92], [5.07, 0.43, 32.88], [0.43, 2.23, 32.52], [2.76, 0.57, 31.45], [7.37, 0.36, 31.62], [5.07, 2.13, 31.05], [0.38, 0.0, 30.15]], "relaxed_positions_A": [[1.76, 0.84, 6.87], [0.27, 1.3, 7.76], [0.95, 2.68, 8.98], [0.42, 5.3, 9.14], [3.0, 1.24, 9.96], [3.07, 3.91, 9.99], [1.83, 2.62, 10.67], [4.15, 5.28, 10.82], [0.73, 3.98, 11.49], [0.68, 1.3, 11.51], [2.79, 2.54, 12.33], [3.33, 5.24, 12.51], [2.35, 1.25, 13.69], [3.99, 1.57, 14.53], [1.65, 2.97, 14.62], [0.01, 3.29, 15.46], [0.98, 4.67, 16.64], [0.44, 2.01, 16.82], [3.06, 3.3, 17.62], [3.05, 0.62, 17.66], [1.84, 4.66, 18.29], [4.18, 1.94, 18.48], [0.71, 0.62, 19.12], [0.72, 3.31, 19.15], [2.78, 4.59, 19.95], [3.33, 1.94, 20.14], [2.35, 3.32, 21.32], [3.99, 3.63, 22.15], [1.65, 5.04, 22.25], [0.01, 5.35, 23.09], [0.94, 1.29, 24.43], [0.4, 4.1, 24.49], [3.02, 5.4, 25.23], [2.96, 2.79, 25.22], [1.86, 1.29, 26.08], [4.11, 4.0, 26.06], [0.62, 2.71, 26.82], [0.48, 10.65, 26.91], [1.46, 1.17, 29.63], [3.16, 3.98, 27.78], [2.48, 9.06, 29.5], [4.3, 0.83, 29.93], [1.76, 6.21, 6.87], [0.27, 6.67, 7.76], [0.95, 8.05, 8.98], [0.42, 10.67, 9.14], [3.0, 6.61, 9.96], [3.07, 9.28, 9.99], [1.83, 7.99, 10.67], [4.15, 10.65, 10.82], [0.73, 9.35, 11.49], [0.68, 6.67, 11.51], [2.79, 7.91, 12.33], [3.33, 10.61, 12.51], [2.35, 6.62, 13.69], [3.99, 6.94, 14.53], [1.65, 8.34, 14.62], [0.01, 8.66, 15.46], [0.98, 10.04, 16.64], [0.44, 7.38, 16.82], [3.06, 8.67, 17.62], [3.05, 5.99, 17.66], [1.84, 10.03, 18.29], [4.18, 7.31, 18.48], [0.71, 5.99, 19.12], [0.72, 8.68, 19.15], [2.78, 9.96, 19.95], [3.33, 7.31, 20.14], [2.35, 8.69, 21.32], [3.99, 9.0, 22.15], [1.65, 10.41, 22.25], [0.01, 10.72, 23.09], [0.9, 6.75, 24.26], [0.39, 9.41, 24.43], [3.19, 10.69, 25.05], [3.01, 8.03, 25.11], [1.83, 6.78, 25.86], [4.14, 9.33, 25.97], [0.66, 8.01, 26.74], [0.76, 5.37, 26.81], [2.74, 6.68, 27.59], [3.17, 9.55, 27.52], [1.89, 5.22, 28.59], [3.32, 5.57, 30.22], [6.44, 0.84, 6.87], [4.95, 1.3, 7.76], [5.63, 2.68, 8.98], [5.1, 5.3, 9.14], [7.68, 1.24, 9.96], [7.75, 3.91, 9.99], [6.51, 2.62, 10.67], [8.83, 5.28, 10.82], [5.41, 3.98, 11.49], [5.36, 1.3, 11.51], [7.48, 2.54, 12.33], [8.01, 5.24, 12.51], [7.03, 1.25, 13.69], [8.67, 1.57, 14.53], [6.33, 2.97, 14.62], [4.69, 3.29, 15.46], [5.67, 4.67, 16.64], [5.12, 2.01, 16.82], [7.75, 3.3, 17.62], [7.73, 0.62, 17.66], [6.52, 4.66, 18.29], [8.86, 1.94, 18.48], [5.39, 0.62, 19.12], [5.4, 3.31, 19.15], [7.46, 4.59, 19.95], [8.01, 1.94, 20.14], [7.03, 3.32, 21.32], [8.67, 3.63, 22.15], [6.33, 5.04, 22.25], [4.69, 5.35, 23.09], [5.59, 1.37, 24.31], [5.14, 4.09, 24.45], [7.72, 5.35, 25.26], [7.65, 2.65, 25.27], [6.45, 1.37, 25.94], [8.76, 3.96, 26.14], [5.24, 2.62, 26.79], [5.39, 10.67, 26.82], [7.21, 1.26, 27.76], [7.89, 4.01, 27.76], [6.63, 10.38, 28.64], [8.37, 0.17, 29.66], [6.44, 6.21, 6.87], [4.95, 6.67, 7.76], [5.63, 8.05, 8.98], [5.1, 10.67, 9.14], [7.68, 6.61, 9.96], [7.75, 9.28, 9.99], [6.51, 7.99, 10.67], [8.83, 10.65, 10.82], [5.41, 9.35, 11.49], [5.36, 6.67, 11.51], [7.48, 7.91, 12.33], [8.01, 10.61, 12.51], [7.03, 6.62, 13.69], [8.67, 6.94, 14.53], [6.33, 8.34, 14.62], [4.69, 8.66, 15.46], [5.67, 10.04, 16.64], [5.12, 7.38, 16.82], [7.75, 8.67, 17.62], [7.73, 5.99, 17.66], [6.52, 10.03, 18.29], [8.86, 7.31, 18.48], [5.39, 5.99, 19.12], [5.4, 8.68, 19.15], [7.46, 9.96, 19.95], [8.01, 7.31, 20.14], [7.03, 8.69, 21.32], [8.67, 9.0, 22.15], [6.33, 10.41, 22.25], [4.69, 10.72, 23.09], [5.62, 6.71, 24.32], [5.24, 9.41, 24.41], [7.64, 10.72, 25.3], [7.66, 8.04, 25.29], [6.46, 6.66, 25.99], [8.79, 9.36, 26.08], [5.28, 8.01, 26.77], [5.29, 5.32, 26.82], [7.43, 6.69, 27.61], [7.79, 9.2, 27.75], [7.39, 5.62, 29.34], [8.93, 2.66, 30.66], [6.84, 5.79, 43.19], [3.5, 5.79, 43.19], [8.67, 4.0, 43.59], [1.67, 4.0, 43.58], [5.17, 4.0, 42.38], [0.49, 5.79, 41.89], [2.83, 4.0, 41.11], [7.51, 4.0, 41.11], [5.17, 5.79, 40.34], [0.49, 4.0, 39.96], [2.09, 5.79, 38.75], [8.25, 5.79, 38.75], [3.98, 3.98, 38.75], [6.35, 4.02, 38.75], [0.49, 4.0, 37.55], [5.17, 5.79, 37.12], [7.51, 4.0, 36.38], [2.83, 4.0, 36.38], [0.47, 5.8, 35.66], [5.18, 4.01, 35.22], [6.76, 5.83, 34.03], [3.57, 5.77, 34.05], [8.62, 4.01, 34.03], [1.69, 4.0, 34.04], [5.24, 4.0, 32.82], [0.45, 5.77, 32.55], [2.88, 4.03, 31.65], [7.62, 3.96, 31.58], [5.29, 5.73, 31.05], [1.2, 2.74, 30.19], [6.84, 9.37, 43.19], [3.5, 9.37, 43.19], [8.67, 7.58, 43.59], [1.67, 7.58, 43.58], [5.17, 7.58, 42.38], [0.49, 9.37, 41.89], [2.83, 7.58, 41.11], [7.51, 7.58, 41.11], [5.17, 9.37, 40.34], [0.49, 7.58, 39.96], [2.09, 9.37, 38.75], [8.25, 9.37, 38.75], [3.98, 7.56, 38.75], [6.35, 7.6, 38.75], [0.49, 7.58, 37.55], [5.17, 9.37, 37.12], [7.51, 7.58, 36.38], [2.83, 7.58, 36.38], [0.49, 9.37, 35.64], [5.16, 7.59, 35.17], [6.77, 9.39, 34.0], [3.55, 9.39, 34.0], [8.64, 7.6, 33.98], [1.71, 7.57, 33.99], [5.12, 7.66, 32.67], [0.56, 9.36, 32.41], [2.77, 7.14, 31.53], [7.47, 7.58, 31.56], [5.08, 9.7, 30.88], [0.38, 7.38, 30.51], [6.84, 2.21, 43.19], [3.5, 2.21, 43.19], [8.67, 0.42, 43.59], [1.67, 0.42, 43.58], [5.17, 0.41, 42.38], [0.49, 2.21, 41.89], [2.83, 0.42, 41.11], [7.51, 0.42, 41.11], [5.17, 2.21, 40.34], [0.49, 0.42, 39.96], [2.09, 2.21, 38.75], [8.25, 2.21, 38.75], [3.98, 0.4, 38.75], [6.35, 0.44, 38.75], [0.49, 0.42, 37.55], [5.17, 2.21, 37.12], [7.51, 0.42, 36.38], [2.83, 0.42, 36.38], [0.49, 2.2, 35.67], [5.16, 0.41, 35.24], [6.77, 2.2, 34.07], [3.56, 2.23, 34.08], [8.66, 0.39, 33.99], [1.71, 0.42, 33.96], [5.15, 0.44, 32.89], [0.48, 2.23, 32.62], [2.87, 0.69, 31.46], [7.47, 0.44, 31.58], [5.2, 2.16, 31.07], [0.51, -0.13, 30.19]], "largest_force_eV_per_A": 0.152}, "notes_on_the_results": {"warnings": ["Te₂O₅'s bare levels, and so the dipole, are those of its partly filled plane, and may be far from a real surface's. So may the line-up, where the crystals hardly bond.", "The joined cell has rearranged, moving an atom of O in Te₂O₅ by 3.2 Å and an atom of Si in Nb₃Si₂ by 1.5 Å, and another search could end elsewhere.", "The crystals have begun to react or mix, and the values include that. These atoms have lost at least half of their shortest bonds to their own crystal, and are bonded to the other: 2 O of Te₂O₅ (from Te to Si), 1 Te of Te₂O₅ (from O to Si) and 1 O of Te₂O₅ (from Te to Nb).", "Alone, the slab of Nb₃Si₂ has rearranged, moving an atom of Si by 2.5 Å. Its bare levels are that slab's, and the work is measured against it."]}, "run_times": ["structure search with the learned potential PET-MAD and D3 (258 atoms): 1,955 s on 16 vCPUs (AMD EPYC).", "r²SCAN+rVV10 potentials and edges of a bulk crystal in our DFT code (14 atoms): 13 s on 16 vCPUs (AMD EPYC).", "HSE06 band edges of a bulk crystal in our DFT code (14 atoms): 17 s on 16 vCPUs (AMD EPYC).", "r²SCAN+rVV10 relaxation of a slab in our DFT code, 6 runs (90 to 258 atoms): 106 to 4,073 s each on 16 vCPUs (AMD EPYC, Intel Xeon).", "r²SCAN+rVV10 single point of a slab in our DFT code, 2 runs (258 atoms): 379 to 779 s each on 60 vCPUs (AMD EPYC, Intel Xeon).", "r²SCAN+rVV10 single point of a slab in our DFT code, 3 runs (90 to 168 atoms): 121 to 626 s each on 16 vCPUs (Intel Xeon)."]}